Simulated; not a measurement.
{"film": "amorphous In–Ga–Zn oxide (In:Ga:Zn = 2:1:2)", "defect": "an oxygen vacancy", "series": "Oxygen vacancies in amorphous In–Ga–Zn oxide (In:Ga:Zn = 2:1:2), from site to site", "method": "Plane-wave PAW DFT in our DFT code, at the one k-point (¼, ¼, ¼) and at the film's own fixed lattice. r²SCAN found the structures, with the middle of a smooth cutoff at 330 eV in the searches and then at 540 eV. HSE06, DD-PBE0 and HISS are single points at those structures, at 510 eV. DD-PBE0 has 1/ε∞ = 0.265 of exact exchange, by the film's calculated ε∞, and HISS is a double range-separated hybrid. An even number of electrons was relaxed without spin, and then tested for a lower magnetic state in r²SCAN, but in the hybrids only at saddles with a narrow gap. \"HSE06, relaxed\" is no single point, but has each structure converged again in HSE06. At each charge DFT relaxed starting structures about the site, and for a full shell that stayed there a learned potential proposed more. The lowest form at the site was taken, which needn't be the lowest in the cell. Where hops were searched, it then settled, step by step, into any lower minimum that it reaches with its electrons kept, either over less than 0.2 eV or, if that minimum is no hop away, by a way no higher than its lowest hop. Values are for the settled form unless they say otherwise. A vacancy lies at that O site of the perfect film which is left over when all O are matched to those by the least movement, so it can move while trapped electrons stay on some of the same metals. An ionised one often settles at another site, and its main level then includes that move. Annealing, which wasn't done, would let an ionised one find lower sites and the glass close up further about it, and so raise its levels. A hop moves an O or H by over 1.5 Å to another site, or changes what an H is bonded to. It keeps any trapped electrons at every minimum and saddle on its way, and in r²SCAN has a barrier back of at least 0.15 eV. Its barrier is r²SCAN's highest saddle over the start, with no zero-point energy or correction for images. Where it has several, those within 0.1 eV of that one were tested too, and some lower ones, as where its prefactor is large. Its rate adds the waiting time over any of them that lengthens the wait by a quarter or more in some method. An untested one may still be the slowest. A rate is along that one way, and counts no time in any minimum but the start. A hop's end may fall further. A single hop may be undone, so these aren't the activation energies of diffusion. Climbing-image nudged elastic bands (NEBs) ran towards the likeliest neighbouring minima. A saddle was sought at each hump, and any that converged was relaxed down both sides, until saddles, or NEBs with no hump, joined the two ends, or a few rounds had run. The lowest hops found are given, with each sort of end in turn. Rates are from harmonic transition-state theory with quantum modes and no thermal expansion, times Skodje and Truhlar's tunnelling factor for a parabolic barrier. A prefactor is one saddle's rate divided by exp(−barrier/kT), so it includes the zero-point energy, which the barrier leaves out. Every method's rate has r²SCAN's prefactor, in which any other mode within 15 cm⁻¹ of zero counts as 15. The modes are the whole cell's, at the lower cutoff. Structures and charges are r²SCAN's. In, Ga and Zn count as bonded to O within 2.65, 2.35 and 2.5 Å, and to H within 2.45, 2.2 and 2.25. A bond to O is broken or made if it passes that by 0.15 Å on both sides. Coordinates are in Å from the O, the vacant site, the H or the middle of two H.", "film's_making": "The film is modelled by 7 cubic, periodic and stoichiometric cells of 161 atoms, with no surface and no hydrogen of their own. A learned potential cooled each from a melt, at 10 K/ps from 1,900 to 700 K, at no pressure. 1 more of this film's cells was dropped for beginning to crystallise. r²SCAN relaxed the cells to zero pressure, though a cube keeps a shear stress of about 1 GPa, and aged them: it put a vacancy (neutral, and +2) or a proton at each O, or a hydride beside each metal atom, relaxed, undid that and relaxed again, and kept any form that was over 0.04 eV lower with no O–O or metal–metal bond. A wider search can still find lower ones. A sputtered or ALD film isn't made so, and its structure may differ.", "known_errors": "At 34 sites r²SCAN's search was repeated with twice the effort and another seed. Of their 50 lowest barriers, 37 stayed within 0.05 eV. The rest moved by a median of 24%, and three several-fold, mostly as the defect began in another form. At the full cutoff and with opposite finite differences, 12 hops' r²SCAN prefactors moved by 0.08 of a decade (root mean square; 20%), but the harmonic approximation itself wasn't tested. Converged again in cells eight times as large, in r²SCAN at the lower cutoff, 61 barriers moved by 0.10 eV (root mean square; 12% of their mean), and most where the defect rearranges the film widely. Nine more had saddles whose filled level lay over r²SCAN's conduction edge or within 0.3 eV of it, and at least four of those ionised. Even with their electrons kept at the defect, the nine fell by 25% on average (17% in HSE06 at those structures), and two by over 75%. At the same structures, 31 r²SCAN barriers differed in VASP by 0.05 eV (root mean square; 6%). Against the RPA at the same structures, 36 barriers of defects with H were on average 12% lower in r²SCAN, and 7 to 8% in HSE06 and DD-PBE0, while HISS's scattered by 12%. For 24 of bare vacancies, the root mean square difference was 5% in HSE06 and DD-PBE0, 10% in r²SCAN and 14% in HISS. ", "lab_check": "We found no measured barrier or rate that is known to be this defect's, so these values are unchecked. Models of films' anneals and transistors' drift that were built on like calculations have missed their tests against measurements.", "cell": {"atoms": "In28 Ga14 Zn28 O91", "side_Å": 12.82, "film's_density_g/cm³": 6.03}, "site": "cell 6, site 87 (In3Zn), an O that was chosen at random, apart from its cell's others", "charges": [{"charge": "+2", "start": {"vacant_O_site_in_the_perfect_film,_which_isn't_the_chosen_one": {"its_metals_(and_how_many_O_each_has)": "In at 2.10 Å (6 O), In at 2.12 Å (6 O), In at 2.15 Å (6 O)", "Bader_charge_e": -1.28, "electron's_potential_energy_over_the_mean_at_O_eV": 0.62}}, "search": "21 relaxations at neighbouring places, 63 NEBs and 61 saddles", "hops": [{"hop": "the vacancy moves", "saddles_on_the_way": 2, "film's_change": {"furthest_move": "O by 2.67 Å", "move_over_0.5_Å": "7 O, 3 Zn and 2 In", "bonds_broken": "3 In–O and 5 Zn–O", "bonds_made": "7 In–O and 2 Zn–O"}, "saddle": {"its_unstable_mode_moves_most": "O", "moving_O's_metals": "In at 2.08 Å (5 O), In at 2.38 Å (6 O), Zn at 2.42 Å (5 O), In at 2.49 Å (6 O)", "atoms_within_3.5_Å_of_the_moving_O_xyz": "O 0.00 0.00 0.00; In 0.21 2.00 0.55; In 0.05 -2.28 0.68; Zn 2.02 -0.99 -0.91; In -2.49 -0.08 -0.15; In 0.44 1.04 -2.41; O -1.80 -0.15 -2.14; O -1.91 2.04 0.21; O 2.18 -1.54 1.01; O 0.71 -2.50 -1.31; O -1.96 -2.15 -0.18; O 2.44 0.83 -1.47; O 2.24 1.91 1.32; In -0.95 -1.98 -2.45; O 0.33 3.09 -1.32", "imaginary_wavenumber_cm⁻¹": 105}, "end": {"metals_about_the_emptied_site": "In2GaZn"}, "end_over_the_start_eV": {"r²SCAN": -0.68, "HSE06": -0.61, "DD-PBE0": -0.61, "HISS": -0.61, "HSE06, relaxed": -0.6}, "barrier_eV": {"r²SCAN": 0.35, "HSE06": 0.47, "DD-PBE0": 0.48, "HISS": 0.55, "HSE06, relaxed": 0.5}, "barrier's_range_across_methods": {"eV": 0.2, "percent_of_their_mean": 42}, "repeats": [{"method": "Exact exchange with RPA correlation in our DFT code, on r²SCAN's orbitals, with a screening cutoff of 200 eV and at the same k-point and structures. The program warns of so coarse a mesh, but in one InGaZnO₄ cell a 2×2×2 one moved a level and two barriers by under 0.01 eV (about 1% of a barrier).", "barrier_eV": 0.49}], "zero-point_change_eV": -0.03, "rates": {"100 °C": {"prefactor_THz": 8.5, "log10_of_the_rate_per_second": {"r²SCAN": 8.2, "HSE06": 6.6, "DD-PBE0": 6.5, "HISS": 5.5, "HSE06, relaxed": 6.2}, "range_in_decades": 2.7}, "250 °C": {"prefactor_THz": 7.6, "log10_of_the_rate_per_second": {"r²SCAN": 9.5, "HSE06": 8.4, "DD-PBE0": 8.3, "HISS": 7.6, "HSE06, relaxed": 8.1}, "range_in_decades": 1.9}, "400 °C": {"prefactor_THz": 7.3, "log10_of_the_rate_per_second": {"r²SCAN": 10.2, "HSE06": 9.3, "DD-PBE0": 9.3, "HISS": 8.7, "HSE06, relaxed": 9.1}, "range_in_decades": 1.5}}}, {"hop": "the vacancy moves", "saddles_on_the_way": 3, "film's_change": {"furthest_move": "O by 2.11 Å", "move_over_0.5_Å": "5 O, 3 Zn and 1 Ga", "bonds_broken": "1 In–O, 1 Ga–O and 4 Zn–O", "bonds_made": "2 In–O, 1 Ga–O and 2 Zn–O"}, "saddle": {"its_unstable_mode_moves_most": "O", "moving_O's_metals": "In at 1.97 Å (5 O), In at 1.98 Å (5 O)", "atoms_within_3.5_Å_of_the_moving_O_xyz": "O 0.00 0.00 0.00; In 1.61 0.15 -1.12; In -1.27 1.13 1.00; O -2.58 -0.48 1.38; O 1.07 -1.55 -2.37; O 2.54 -1.72 0.00; O 0.09 2.99 0.73; O -1.54 -2.72 -0.48; Zn 1.31 0.28 2.89; O 1.27 2.03 -2.20; O -0.73 1.18 3.06; Zn -3.05 -1.43 -0.26", "imaginary_wavenumber_cm⁻¹": 150}, "end": {"metals_about_the_emptied_site": "In2GaZn"}, "end_over_the_start_eV": {"r²SCAN": -0.09, "HSE06": -0.12, "DD-PBE0": -0.11, "HISS": -0.11, "HSE06, relaxed": -0.09}, "barrier_eV": {"r²SCAN": 0.82, "HSE06": 0.76, "DD-PBE0": 0.76, "HISS": 0.72, "HSE06, relaxed": 0.78}, "barrier's_range_across_methods": {"eV": 0.1, "percent_of_their_mean": 13}, "zero-point_change_eV": 0.0, "rates": {"100 °C": {"prefactor_THz": 18.0, "log10_of_the_rate_per_second": {"r²SCAN": 2.1, "HSE06": 3.0, "DD-PBE0": 3.0, "HISS": 3.5, "HSE06, relaxed": 2.7}, "range_in_decades": 1.3}, "250 °C": {"prefactor_THz": 20.0, "log10_of_the_rate_per_second": {"r²SCAN": 5.4, "HSE06": 6.0, "DD-PBE0": 6.0, "HISS": 6.3, "HSE06, relaxed": 5.8}, "range_in_decades": 0.9}, "400 °C": {"prefactor_THz": 21.0, "log10_of_the_rate_per_second": {"r²SCAN": 7.2, "HSE06": 7.7, "DD-PBE0": 7.6, "HISS": 7.9, "HSE06, relaxed": 7.5}, "range_in_decades": 0.7}}}, {"hop": "the vacancy moves", "saddles_on_the_way": 1, "film's_change": {"furthest_move": "O by 1.86 Å", "move_over_0.5_Å": "4 O and 1 Zn", "bonds_broken": "2 In–O, 1 Ga–O and 1 Zn–O", "bonds_made": "2 In–O and 3 Zn–O"}, "saddle": {"its_unstable_mode_moves_most": "O", "moving_O's_metals": "Zn at 2.07 Å (5 O), In at 2.19 Å (5 O), In at 2.37 Å (6 O), In at 2.56 Å (6 O)", "atoms_within_3.5_Å_of_the_moving_O_xyz": "O 0.00 0.00 0.00; Zn -0.23 -1.87 0.85; In -1.29 1.76 0.08; In -0.75 -0.52 -2.19; In 1.21 0.58 2.18; O -0.48 1.66 -1.91; In 1.64 1.52 -1.54; O -0.20 2.07 1.92; O -0.04 -1.02 2.64; O -0.30 -2.45 -1.48; O 1.54 -0.27 -2.66; Zn -3.15 -0.75 0.56; O -2.18 -2.51 0.84", "imaginary_wavenumber_cm⁻¹": 82}, "end": {"metals_about_the_emptied_site": "In2Zn2"}, "end_over_the_start_eV": {"r²SCAN": 0.67, "HSE06": 0.73, "DD-PBE0": 0.74, "HISS": 0.84, "HSE06, relaxed": 0.73}, "barrier_eV": {"r²SCAN": 0.83, "HSE06": 0.87, "DD-PBE0": 0.88, "HISS": 0.98, "HSE06, relaxed": 0.87}, "barrier's_range_across_methods": {"eV": 0.15, "percent_of_their_mean": 17}, "zero-point_change_eV": -0.05, "rates": {"100 °C": {"prefactor_THz": 180.0, "log10_of_the_rate_per_second": {"r²SCAN": 3.1, "HSE06": 2.5, "DD-PBE0": 2.3, "HISS": 1.0, "HSE06, relaxed": 2.4}, "range_in_decades": 2.1}, "250 °C": {"prefactor_THz": 170.0, "log10_of_the_rate_per_second": {"r²SCAN": 6.2, "HSE06": 5.8, "DD-PBE0": 5.7, "HISS": 4.8, "HSE06, relaxed": 5.8}, "range_in_decades": 1.5}, "400 °C": {"prefactor_THz": 160.0, "log10_of_the_rate_per_second": {"r²SCAN": 8.0, "HSE06": 7.7, "DD-PBE0": 7.6, "HISS": 6.9, "HSE06, relaxed": 7.7}, "range_in_decades": 1.1}}}]}, {"charge": "0", "start": {"vacant_O_site_in_the_perfect_film": {"its_metals_(and_how_many_O_each_has)": "Zn at 2.01 Å (4 O), In at 2.08 Å (5 O), In at 2.19 Å (6 O), In at 2.24 Å (6 O)", "Bader_charge_e": -1.29, "electron's_potential_energy_over_the_mean_at_O_eV": -0.4}, "trapped_electrons": {"of_the_highest_filled_level": "In with 4 O has 22% (and gains 0.76 e), Zn with 3 O has 12% (and gains 0.27 e)", "closest_of_those_metals": "In–Zn at 2.97 Å, against 3.56 in the perfect film"}}, "search": "14 relaxations at neighbouring places, 19 NEBs and 17 saddles", "ionising": "It can give electrons to the conduction band. In r²SCAN the lowest such way found has its top 0.55 eV over the start. That is only an upper bound, and has no rate, since the band lies well over its true edge at this k-point. That way is lower than any hop that was found at this charge, so in r²SCAN it would probably ionise first.", "hops": [{"hop": "the vacancy moves", "saddles_on_the_way": 1, "film's_change": {"furthest_move": "O by 2.49 Å", "move_over_0.5_Å": "3 O and 1 In", "bonds_broken": "2 In–O and 2 Zn–O", "bonds_made": "2 In–O and 1 Zn–O"}, "saddle": {"its_unstable_mode_moves_most": "O", "moving_O's_metals": "In at 2.29 Å (5 O), Zn at 2.30 Å (4 O), In at 2.32 Å (5 O), Zn at 2.33 Å (4 O), In at 2.60 Å (5 O)", "atoms_within_3.5_Å_of_the_moving_O_xyz": "O 0.00 0.00 0.00; In -1.48 -1.72 0.30; Zn 2.08 0.97 0.13; In 0.05 0.62 -2.24; Zn -1.49 1.78 0.26; In 1.40 -1.63 1.47; O 2.02 1.55 -1.76; O 1.47 -1.02 -2.64; O -0.02 -3.25 1.06; O -2.47 1.37 1.94; O -3.37 -0.85 0.09", "imaginary_wavenumber_cm⁻¹": 273}, "end": {"trapped_electrons": {"of_the_highest_filled_level": "In with 4 O has 23% (and gains 0.74 e), Zn with 3 O has 17% (and gains 0.38 e)", "closest_of_those_metals": "In–Zn at 2.67 Å, against 3.30 in the perfect film"}, "metals_about_the_emptied_site": "In2Zn"}, "end_over_the_start_eV": {"r²SCAN": -0.88, "HSE06": -0.83, "DD-PBE0": -0.84, "HISS": -0.91, "HSE06, relaxed": -0.84}, "barrier_eV": {"r²SCAN": 0.81, "HSE06": 0.98, "DD-PBE0": 1.05, "HISS": 1.33, "HSE06, relaxed": 0.97}, "barrier's_range_across_methods": {"eV": 0.52, "percent_of_their_mean": 51}, "repeats": [{"method": "Exact exchange with RPA correlation in our DFT code, on r²SCAN's orbitals, with a screening cutoff of 200 eV and at the same k-point and structures. The program warns of so coarse a mesh, but in one InGaZnO₄ cell a 2×2×2 one moved a level and two barriers by under 0.01 eV (about 1% of a barrier).", "barrier_eV": 0.99}], "zero-point_change_eV": -0.05, "rates": {"100 °C": {"prefactor_THz": 75.0, "log10_of_the_rate_per_second": {"HSE06": 0.7, "DD-PBE0": -0.3, "HISS": -4.1, "HSE06, relaxed": 0.8}, "range_in_decades": 4.9}, "250 °C": {"prefactor_THz": 63.0, "log10_of_the_rate_per_second": {"HSE06": 4.4, "DD-PBE0": 3.7, "HISS": 1.0, "HSE06, relaxed": 4.5}, "range_in_decades": 3.5}, "400 °C": {"prefactor_THz": 59.0, "log10_of_the_rate_per_second": {"HSE06": 6.5, "DD-PBE0": 5.9, "HISS": 3.8, "HSE06, relaxed": 6.5}, "range_in_decades": 2.7}}, "notes": ["At the saddle, in r²SCAN, the highest filled level lies over the conduction edge or within 0.3 eV of it, so in a larger cell the band may take its electrons."]}]}], "note_on_the_runs": "A run of rough relaxations has up to four, with the time of all and the steps of the longest.", "run_times": ["rough r²SCAN relaxations of a search, in our DFT code, 12 runs (160 atoms): 53 to 400 s each on 8 vCPUs (AMD EPYC).", "rough r²SCAN bands, with their saddles and descents, in our DFT code, 82 runs (160 atoms): 86 to 1,138 s each on 8 vCPUs (AMD EPYC, Intel Xeon).", "r²SCAN saddle search and single point, in our DFT code, 5 runs (160 atoms): 256 to 416 s each on 8 vCPUs (AMD EPYC).", "single points in HSE06, DD-PBE0, HISS, with the search for lower states, in our DFT code, 8 runs (160 atoms): 38 to 106 s each on one H200.", "HSE06 saddle search and single point, in our DFT code, 4 runs (160 atoms): 26 to 70 s each on one H200.", "r²SCAN relaxation and single point, in our DFT code, 4 runs (160 atoms): 200 to 291 s each on 8 vCPUs (AMD EPYC).", "HSE06 relaxation and single point, in our DFT code, 4 runs (160 atoms): 21 to 29 s each on one H200.", "the whole cell's rough r²SCAN force constants, by finite differences, in our DFT code, 6 runs (160 atoms): 151 to 183 s each on one H200.", "single point with r²SCAN, then the RPA, in our DFT code, 4 runs (160 atoms): 86 to 94 s each on one H200."]}